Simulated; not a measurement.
{"property": "energy of slip along a plane", "host": "NiSi2", "host_structure": "fluorite-type", "slip": "slip by 1/2[1 -1 0] on (1 1 1), between its closer planes", "series": ["The slip by 1/2[1 -1 0] on (1 1 1), between its closer planes in fluorite-type crystals", "Slip in fluorite-type NiSi2"], "definition": "It's the generalised stacking-fault energy: the excess over the perfect crystal, for each unit of area, as the crystal above a plane slips on that below. Its highest value is the unstable fault energy, and isn't a dislocation's Peierls barrier. On the straight path the atoms and the cell relax only along the normal. Its second half mirrors its first. On the free path they also relax sideways, at right angles to the vector. No atom relaxes along the vector, and the plane keeps its smallest cell, so a lower route may exist. Where the plane has unlike gaps between its layers of atoms, the curve is for one of them, which the structure shows.", "method": "r²SCAN, with plane waves and PAW, in a leaning periodic cell of 21 atoms with no vacuum, and one slip plane in its 22 Å. The learned potential PET-MAD mapped 143 shifts, up to 1.3 Å to either side of the straight path. Its lowest route gave the free path's starts. The plane waves faded out smoothly about a cutoff of 480 eV, with Gaussian smearing of 0.2 eV, and energies are taken to zero width. It was relaxed on 9×9×1 k-points, and its energy is on 15×15×2. The DFT code's search for lower electronic states ran on each final structure, and included magnetic ones. PBEsol, RPBE and LDA repeated the highest points as single points on r²SCAN's structures, at 360, 360 and 360 eV. The structures were scaled by 1.001 for PBEsol, 1.017 for RPBE and 0.993 for LDA, which brings the pure host to that functional's own volume. There is no spin–orbit coupling, and no vibration or temperature. Neighbours are listed out to 2.85 Å, or to 1.22 times the nearest one's distance if that is more.", "known_errors": "The energy of slip hasn't been checked against measurements. Cells half as long again moved six curves' tops by 0.3% on average. A search on a wider grid, with about four times the points, found no lower unbroken path for any of 20 curves drawn at random.", "geometry_r2SCAN": {"vector_in_the_printed_cells_ang": [1.904, -3.298, 0.0], "its_length_ang": 3.809, "gap_between_the_atomic_planes_ang": 0.777}, "straight_path": {"highest_energy_mJ_per_m2": {"r2SCAN": 2278, "PBEsol": 2332, "RPBE": 1924, "LDA": 2385}, "agreement": "The methods agree on the sign. They span 461, or 21% of their mean size.", "its_share_of_the_vector": 0.5, "steepest_slope_r2SCAN_GPa": 30.05, "curve_r2SCAN": {"share_of_the_vector": [0.071, 0.143, 0.214, 0.286, 0.357, 0.429, 0.5], "energy_mJ_per_m2": [320, 1090, 1719, 2076, 2241, 2275, 2278], "restoring_stress_GPa": [22.94, 28.59, 16.61, 8.36, 2.3, 0.22, 0.0], "expansion_along_the_normal_ang": [0.07, 0.25, 0.55, 0.8, 1.01, 1.12, 1.16], "shortest_distance_across_the_plane_ang": ["Ni–Si 2.15", "Ni–Si 2.07", "Ni–Si 2.10", "Ni–Si 2.16", "Ni–Si 2.23", "Ni–Si 2.26", "Ni–Si 2.27"]}, "at_the_highest_point_r2SCAN": {"on_the_coarser_mesh_mJ_per_m2": 2340, "nearest_inequivalent_atoms": [{"element": "Si", "height_ang": -3.21, "neighbours_ang": "1 Ni at 2.217, 3 Ni at 2.364, 3 Si at 2.688, 3 Si at 2.726", "bader_charge_e": 0.55}, {"element": "Si", "height_ang": -1.67, "neighbours_ang": "3 Ni at 2.299, 1 Ni at 2.414, 3 Si at 2.688", "bader_charge_e": 0.51}, {"element": "Ni", "height_ang": -0.99, "neighbours_ang": "1 Si at 2.217, 1 Si at 2.273, 3 Si at 2.299", "bader_charge_e": -0.64}, {"element": "Si", "height_ang": 0.99, "neighbours_ang": "1 Ni at 2.273, 1 Ni at 2.308, 3 Si at 2.517", "bader_charge_e": 0.19}, {"element": "Si", "height_ang": 2.22, "neighbours_ang": "3 Ni at 2.451, 3 Si at 2.517, 3 Si at 2.876", "bader_charge_e": 0.13}, {"element": "Ni", "height_ang": 3.3, "neighbours_ang": "1 Si at 2.293, 1 Si at 2.308, 3 Si at 2.330, 3 Si at 2.451", "bader_charge_e": -0.78}], "cell_ang": [[3.809, 0.0, 0.0], [1.904, 3.298, 0.0], [-0.952, -0.55, 22.923]], "atoms_ang": ["Si 1.904 1.099 0.351", "Si 0.000 0.000 1.910", "Ni 1.904 1.099 2.675", "Si 3.809 2.199 3.478", "Si 1.904 1.099 5.033", "Ni 3.809 2.199 5.775", "Si 0.000 0.000 6.644", "Si 3.809 2.199 8.189", "Ni 0.000 0.000 8.860", "Si 4.761 2.749 10.850", "Si 2.856 1.649 12.075", "Ni 4.761 2.749 13.158", "Si 0.952 0.550 13.929", "Si 4.761 2.749 15.451", "Ni 0.952 0.550 16.277", "Si 2.856 1.649 17.050", "Si 0.952 0.550 18.597", "Ni 2.856 1.649 19.388", "Si 4.761 2.749 20.164", "Si 2.856 1.649 21.719", "Ni 4.761 2.749 22.496"]}}, "free_path": "It leapt 2.3 Å sideways between two points, past a ridge that wasn't calculated, so it gives no barrier.", "perfect_crystal_r2SCAN": {"space_group": "Fm-3m (225)", "unstrained_cell_to_which_the_indices_refer": {"a_ang": 5.386, "b_ang": 5.386, "c_ang": 5.386, "alpha": 90.0, "beta": 90.0, "gamma": 90.0}, "bulk_modulus_at_fixed_shape_and_sites_GPa": 162, "atoms": [{"element": "Si", "neighbours_ang": "4 Ni at 2.332, 6 Si at 2.693", "bader_charge_e": 0.49}, {"element": "Ni", "neighbours_ang": "8 Si at 2.332", "bader_charge_e": -0.98}]}, "run_times": ["r²SCAN relaxation of the perfect crystal, in the DFT code (3 atoms): 17 s on 8 vCPUs (AMD EPYC).", "a search of paths of slip on the learned potential PET-MAD (12 atoms): 49 s on 16 vCPUs (AMD EPYC).", "r²SCAN single points of the perfect crystal, in the DFT code (21 atoms): 194 s on 8 vCPUs (AMD EPYC).", "r²SCAN relaxations and single points along a slip, in the DFT code, 3 runs (21 atoms): 159 to 2,793 s each on 16 vCPUs (AMD EPYC).", "PBEsol search for the perfect crystal's volume, in the DFT code (3 atoms): 7 s on 8 vCPUs (AMD EPYC).", "PBEsol single points on r²SCAN's structures, in the DFT code (21 atoms): 104 s on 16 vCPUs (AMD EPYC).", "RPBE search for the perfect crystal's volume, in the DFT code (3 atoms): 8 s on 8 vCPUs (AMD EPYC).", "RPBE single points on r²SCAN's structures, in the DFT code (21 atoms): 108 s on 16 vCPUs (AMD EPYC).", "LDA search for the perfect crystal's volume, in the DFT code (3 atoms): 5 s on 8 vCPUs (AMD EPYC).", "LDA single points on r²SCAN's structures, in the DFT code (21 atoms): 97 s on 16 vCPUs (AMD EPYC)."]}